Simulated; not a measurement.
{"series": "OH replaced by Br, on hydroxylated monoclinic HfO₂(001), with 7.6 bridging OH per nm²", "what_changes": "the coverage", "about": "These values are gathered from the members' own records, and the series may have further members that aren't given here. A pair of members is compared in the methods that have both. The methods disagree on it if two put it in opposite orders, each by more than any stated margin, and it's otherwise too close to tell if one is within that margin. Signs are counted likewise. A percentage is null where the mean size is within the margin. Agreement between methods doesn't show that they're right.", "quantities": [{"quantity": "the mean energy of OH(surface) + HBr(g) → Br(surface) + H₂O(g), in eV", "methods_and_checks": ["r²SCAN+rVV10, on the lowest structures that a search on learned potentials and DFT's relaxations found. A mean or a change counts from the starting surface. RPBE, rev-vdW-DF2 and HSE06 are single points on the r²SCAN+rVV10 structures and lattice, and of those only rev-vdW-DF2 has dispersion. The cell keeps the untreated lattice, so a modified layer can be strained. Energies have no zero-point, thermal or spin–orbit terms, and none is a barrier. These values haven't been checked against measurements."], "members": [{"member": "0.9 per nm², or 1/4 for each (1×1) cell of the unreconstructed face", "note": "The added atoms lie on the surface, and break none of its back bonds.", "r²SCAN+rVV10": -0.01, "RPBE": -0.23, "rev-vdW-DF2": -0.06, "HSE06": -0.07}, {"member": "1.9 per nm², or 1/2 for each (1×1) cell of the unreconstructed face", "note": "The added atoms lie on the surface, and break none of its back bonds.", "r²SCAN+rVV10": -0.03, "RPBE": -0.19, "rev-vdW-DF2": -0.04, "HSE06": -0.11}, {"member": "3.8 per nm², or 1 for each (1×1) cell of the unreconstructed face", "note": "The added atoms lie on the surface, and break none of its back bonds.", "r²SCAN+rVV10": -0.01, "RPBE": -0.03, "rev-vdW-DF2": -0.01, "HSE06": 0.0}, {"member": "5.7 per nm², or 3/2 for each (1×1) cell of the unreconstructed face", "note": "The added atoms lie on the surface, and break none of its back bonds.", "r²SCAN+rVV10": 0.07, "RPBE": 0.13, "rev-vdW-DF2": 0.09, "HSE06": 0.1}, {"member": "7.6 per nm², or 2 for each (1×1) cell of the unreconstructed face", "note": "The added atoms lie on the surface, and break none of its back bonds.", "r²SCAN+rVV10": 0.19, "RPBE": 0.36, "rev-vdW-DF2": 0.21, "HSE06": 0.27}], "agreement": {"margin": 0.03, "all methods": {"on_each_member's_sign": {"agree": 2, "disagree": 0, "too_close_to_tell": 3}, "on_each_pair's_order": {"agree": 7, "disagree": 1, "too_close_to_tell": 2}}, "RPBE against r²SCAN+rVV10": {"on_each_member's_sign": {"agree": 2, "disagree": 0, "too_close_to_tell": 3}, "on_each_pair's_order": {"agree": 7, "disagree": 0, "too_close_to_tell": 3}, "mean_difference": -0.034, "mean_absolute_difference_as_percent_of_the_mean_size": 203.2, "mean_absolute_difference_in_changes_between_members_as_percent_of_their_mean_size": 192.3}, "rev-vdW-DF2 against r²SCAN+rVV10": {"on_each_member's_sign": {"agree": 2, "disagree": 0, "too_close_to_tell": 3}, "on_each_pair's_order": {"agree": 7, "disagree": 0, "too_close_to_tell": 3}, "mean_difference": -0.004, "mean_absolute_difference_as_percent_of_the_mean_size": 32.3, "mean_absolute_difference_in_changes_between_members_as_percent_of_their_mean_size": 32.7}, "HSE06 against r²SCAN+rVV10": {"on_each_member's_sign": {"agree": 2, "disagree": 0, "too_close_to_tell": 3}, "on_each_pair's_order": {"agree": 7, "disagree": 0, "too_close_to_tell": 3}, "mean_difference": -0.004, "mean_absolute_difference_as_percent_of_the_mean_size": 83.9, "mean_absolute_difference_in_changes_between_members_as_percent_of_their_mean_size": 78.8}}}, {"quantity": "the rise of the vacuum level over the slab's inside, in eV", "methods_and_checks": ["r²SCAN+rVV10, on the lowest structures that a search on learned potentials and DFT's relaxations found. A mean or a change counts from the starting surface. RPBE, rev-vdW-DF2 and HSE06 are single points on the r²SCAN+rVV10 structures and lattice, and of those only rev-vdW-DF2 has dispersion. The cell keeps the untreated lattice, so a modified layer can be strained. Energies have no zero-point, thermal or spin–orbit terms, and none is a barrier. These values haven't been checked against measurements."], "members": [{"member": "0.9 per nm², or 1/4 for each (1×1) cell of the unreconstructed face", "r²SCAN+rVV10": 0.25, "RPBE": 0.26, "rev-vdW-DF2": 0.23, "HSE06": 0.24}, {"member": "1.9 per nm², or 1/2 for each (1×1) cell of the unreconstructed face", "r²SCAN+rVV10": 0.42, "RPBE": 0.44, "rev-vdW-DF2": 0.38, "HSE06": 0.42}, {"member": "3.8 per nm², or 1 for each (1×1) cell of the unreconstructed face", "r²SCAN+rVV10": 1.08, "RPBE": 1.08, "rev-vdW-DF2": 1.0, "HSE06": 1.08}, {"member": "5.7 per nm², or 3/2 for each (1×1) cell of the unreconstructed face", "r²SCAN+rVV10": 1.48, "RPBE": 1.46, "rev-vdW-DF2": 1.36, "HSE06": 1.49}, {"member": "7.6 per nm², or 2 for each (1×1) cell of the unreconstructed face", "r²SCAN+rVV10": 1.25, "RPBE": 1.22, "rev-vdW-DF2": 1.13, "HSE06": 1.24}], "agreement": {"margin": 0.03, "all methods": {"on_each_member's_sign": {"agree": 5, "disagree": 0}, "on_each_pair's_order": {"agree": 10, "disagree": 0}}, "RPBE against r²SCAN+rVV10": {"on_each_member's_sign": {"agree": 5, "disagree": 0}, "on_each_pair's_order": {"agree": 10, "disagree": 0}, "mean_difference": -0.004, "mean_absolute_difference_as_percent_of_the_mean_size": 1.8, "mean_absolute_difference_in_changes_between_members_as_percent_of_their_mean_size": 4.0}, "rev-vdW-DF2 against r²SCAN+rVV10": {"on_each_member's_sign": {"agree": 5, "disagree": 0}, "on_each_pair's_order": {"agree": 10, "disagree": 0}, "mean_difference": -0.076, "mean_absolute_difference_as_percent_of_the_mean_size": 8.5, "mean_absolute_difference_in_changes_between_members_as_percent_of_their_mean_size": 8.5}, "HSE06 against r²SCAN+rVV10": {"on_each_member's_sign": {"agree": 5, "disagree": 0}, "on_each_pair's_order": {"agree": 10, "disagree": 0}, "mean_difference": -0.002, "mean_absolute_difference_as_percent_of_the_mean_size": 0.7, "mean_absolute_difference_in_changes_between_members_as_percent_of_their_mean_size": 1.5}}}, {"quantity": "the energy to take off HfBr₄(g), in eV", "methods_and_checks": ["r²SCAN+rVV10. Each value is one local removal from the lowest structure that a search found, with ligands from within 5 Å. What stays behind was only relaxed, so a value is an upper bound, and can jump by several eV between members with the atom that was within reach and how well its hole heals. All the methods share those structures, so their agreement doesn't make such a jump a trend in etching. None has been checked against a measurement. RPBE, rev-vdW-DF2 and HSE06 are single points on the r²SCAN+rVV10 structures and lattice, and of those only rev-vdW-DF2 has dispersion. The cell keeps the untreated lattice, so a modified layer can be strained. Energies have no zero-point, thermal or spin–orbit terms, and none is a barrier."], "members": [{"member": "5.7 per nm², or 3/2 for each (1×1) cell of the unreconstructed face", "note": "Bonds cut: 4 Hf–O and 6 Hf–Br. It had 2 of its 4 ligands, but by the net change it left 1 of those behind, and took 3 from other atoms.", "r²SCAN+rVV10": 4.08, "RPBE": 0.42, "rev-vdW-DF2": 3.31, "HSE06": 2.31}, {"member": "7.6 per nm², or 2 for each (1×1) cell of the unreconstructed face", "note": "Bonds cut: 4 Hf–O and 6 Hf–Br. It had 1 of its 4 ligands, and took 3 from other atoms.", "r²SCAN+rVV10": 2.76, "RPBE": -1.99, "rev-vdW-DF2": 1.9, "HSE06": 0.57}], "agreement": {"margin": 0.03, "all methods": {"on_each_member's_sign": {"agree": 1, "disagree": 1}, "on_each_pair's_order": {"agree": 1, "disagree": 0}}, "RPBE against r²SCAN+rVV10": {"on_each_member's_sign": {"agree": 1, "disagree": 1}, "on_each_pair's_order": {"agree": 1, "disagree": 0}, "mean_difference": -4.21, "mean_absolute_difference_as_percent_of_the_mean_size": 123.0, "mean_absolute_difference_in_changes_between_members_as_percent_of_their_mean_size": 82.6}, "rev-vdW-DF2 against r²SCAN+rVV10": {"on_each_member's_sign": {"agree": 2, "disagree": 0}, "on_each_pair's_order": {"agree": 1, "disagree": 0}, "mean_difference": -0.815, "mean_absolute_difference_as_percent_of_the_mean_size": 23.8, "mean_absolute_difference_in_changes_between_members_as_percent_of_their_mean_size": 6.8}, "HSE06 against r²SCAN+rVV10": {"on_each_member's_sign": {"agree": 2, "disagree": 0}, "on_each_pair's_order": {"agree": 1, "disagree": 0}, "mean_difference": -1.98, "mean_absolute_difference_as_percent_of_the_mean_size": 57.9, "mean_absolute_difference_in_changes_between_members_as_percent_of_their_mean_size": 31.8}}}]}